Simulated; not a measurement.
{"series": "Rh clusters on monolayer 1T-HfS₂", "what_changes": "the number of atoms", "about": "These values are gathered from the members' own records, and the series may have further members that aren't given here. A pair of members is compared in the methods that have both. The methods disagree on it if two put it in opposite orders, each by more than any stated margin, and it's otherwise too close to tell if one is within that margin. Signs are counted likewise. A percentage is null where the mean size is within the margin. Agreement between methods doesn't show that they're right.", "quantities": [{"quantity": "energy per atom over the bulk metal, in eV", "methods_and_checks": ["Slab DFT in our DFT code, on the lowest flat and heaped clusters that a search with learned potentials and DFT found. Each semilocal method relaxed those, and any hybrid's or VASP's values are single points. A positive binding is a gain. One that breaks or much stretches a bond of the slab counts as reacted, and is used only where no other was found, or where most clusters react. A cluster is heaped if an atom sits on top of others, or stands over 1.2 Å above one and clearly further from the slab, so an upright one counts. Any other is called flat, and can be tilted, puckered or even three-dimensional. Either may be a saddle. This method missed our own marks against measurements. In r²SCAN+rVV10, dimers' binding on metals had a median error of 47% (0.09 eV; always guessing the measured median gives 34%), too strong in 6 of 14, with the right sign in 10 of 11 changes over 0.1 eV. Lone atoms' binding, nearly all on metals, had a median error of 26% (0.53 eV; always guessing the measured median gives 15%), too strong in 21 of 26, with the right sign in 48 of 62 changes over 0.1 eV. Whether the flat cluster of six is the lower gave the observed wetting in 50 of 59 pairs, and wrongly said 'wets' in 9 and 'does not wet' in 0, while guessing that metals alone are wetted gets 50. No nitride, silica or passivated face was among these. The search can miss a form's lowest cluster, and the slab, its mesh or a sheet's cell can be too small. A search of twice the effort from another seed, on 25 random pairs whose surface mostly stays intact, ended over 0.1 eV lower for 8 of 129 structures and as much higher for 1 (by at most 1.2 eV, or 11% of that one's binding against free atoms). It found 6 forms that the first hadn't, and missed 3. With a denser mesh (and a metal one layer thicker) or a wider sheet, the binding per atom of 12 clusters of four against free atoms moved by at most 0.09 eV (2%). Heaped less flat moved by at most 0.11 eV (10% of its mean size), but for one case whose new search missed the lowest heap, by 2.0 eV."], "members": [{"member": "2 atoms", "note": "The surface reacts, and a lower structure may well have been missed.", "r²SCAN+rVV10": 0.96, "PBEsol": 0.64, "rev-vdW-DF2": 0.83}, {"member": "3 atoms", "note": "The surface reacts, and a lower structure may well have been missed.", "r²SCAN+rVV10": 0.95, "PBEsol": 0.61, "rev-vdW-DF2": 0.81}], "agreement": {"margin": 0.04, "all methods": {"on_each_member's_sign": {"agree": 2, "disagree": 0}, "on_each_pair's_order": {"agree": 0, "disagree": 0, "too_close_to_tell": 1}}, "PBEsol against r²SCAN+rVV10": {"on_each_member's_sign": {"agree": 2, "disagree": 0}, "on_each_pair's_order": {"agree": 0, "disagree": 0, "too_close_to_tell": 1}, "mean_difference": -0.33, "mean_absolute_difference_as_percent_of_the_mean_size": 34.6, "mean_absolute_difference_in_changes_between_members_as_percent_of_their_mean_size": null}, "rev-vdW-DF2 against r²SCAN+rVV10": {"on_each_member's_sign": {"agree": 2, "disagree": 0}, "on_each_pair's_order": {"agree": 0, "disagree": 0, "too_close_to_tell": 1}, "mean_difference": -0.135, "mean_absolute_difference_as_percent_of_the_mean_size": 14.1, "mean_absolute_difference_in_changes_between_members_as_percent_of_their_mean_size": null}}}]}